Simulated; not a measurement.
{"formula": "BiMgO3", "space_group": "R-3", "property": "effective masses", "method": {"name": "r²SCAN without spin–orbit coupling or phonons, as the bare bands' conductivity masses, averaged over each edge's carriers at 300 K", "program": "The DFT code and BoltzTraP2 26.3.1", "known_error": "In our tests against HSE06 with spin–orbit coupling, r²SCAN's mean masses were 8% off for the electrons of 12 semiconductors and 13% off for the holes of nine, which were mostly too light."}, "notes": ["A carrier's mass is the harmonic mean over directions.", "The distance to the next band is the least at one k-point, among the states within 0.1 eV of the edge.", "Spin–orbit coupling on its heavy atoms can change the masses markedly.", "Coordinates of k are in the reciprocal axes of the conventional cell.", "The remaining notes are on the crystal's structure and ground state.", "The gap in r²SCAN is typically 20 to 30% too narrow, by our tests."], "caution": "The crystal's structure or ground state is in some doubt; see the notes after the results.", "values": {"electron_mass_mₑ": 0.72, "electron_masses_by_direction_mₑ": {"in the ab plane": 0.75, "along c": 0.67}, "electron_density_of_states_mass_mₑ": 1.7, "effective_density_of_conduction_states_at_300_K_per_cm3": 5.3e+19, "conduction_bottom_at": "zone-boundary point k = (0.5, 0, 0.5)", "distance_to_the_next_conduction_band_eV": 3.34, "hole_mass_mₑ": 2.2, "hole_masses_by_direction_mₑ": {"in the ab plane": 2.7, "along c": 1.5}, "hole_density_of_states_mass_mₑ": 7.7, "effective_density_of_valence_states_at_300_K_per_cm3": 5.3e+20, "valence_top_at": "near k = (0.35, −0.32, 1.35)", "distance_to_the_next_valence_band_eV": 1.18}, "structure": {"cell": {"a": 5.568, "c": 15.047}, "sites": [["Bi", "3a", 0, 0, 0], ["Bi", "3b", 0, 0, 0.5], ["Mg", "6c", 0, 0, 0.1986], ["O", "18f", 0.0157, 0.2981, 0.9088]], "relaxed_in": "r²SCAN", "starting_structure": "a guess, made by putting other elements into another crystal's structure, and relaxing or resizing it with learned potentials"}, "ground_state": {"method": "r²SCAN", "program": "dft", "energy_above_hull_meV_per_atom": 99, "magnetic_order": "none"}, "notes_on_the_results": {"notes": ["The remaining notes are on the crystal's structure and ground state.", "Learned potentials relaxed some other structures of this formula and put them higher, and DFT didn't calculate them, so one may still be lower."]}, "run_times": {"this_property": ["r²SCAN single point with band energies, 2 runs (10 atoms, 4×4×4 k-mesh): 6 s (bands at 1 k-point) and 10 s (bands at 74 k-points) on 4 vCPUs (AMD EPYC).", "r²SCAN single point with band energies, 4 runs (10 atoms, 4×4×4 k-mesh): from 6 s (bands at 267 k-points) to 14 s (bands at 320 k-points) on 16 vCPUs (AMD EPYC), summing to 34 s.", "BoltzTraP2, band interpolation and Boltzmann transport (10 atoms, 2 bands, 564 irreducible k-points): 9 s on 4 vCPUs (Intel Xeon).", "Together these used 11 vCPU-minutes."]}}